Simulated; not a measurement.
{"formula": "Cs2Cu2CrS4", "space_group": "P4_2/mcm", "property": "effective masses", "method": {"name": "r²SCAN without spin–orbit coupling or phonons, as the bare bands' conductivity masses, averaged over each edge's carriers at 300 K", "program": "The DFT code and BoltzTraP2 26.3.1", "known_error": "We have no test on magnets, whose masses depend strongly on the functional."}, "notes": ["A carrier's mass is the harmonic mean over directions.", "The distance to the next band is the least at one k-point, among the states within 0.1 eV of the edge.", "A density-of-states mass is that of one band with both spins which would hold as many carriers.", "The moments are held in their order, which a real crystal may have lost at 300 K. Another order, even of nearly the same energy, can halve or double a heavy mass.", "The remaining notes are on the crystal's structure and ground state.", "r²SCAN can choose the wrong magnetic order, or give one to a crystal that really has none."], "caution": "Some of these results are doubtful; see the notes after them.", "values": {"electron_mass_mₑ": 0.86, "electron_masses_by_direction_mₑ": {"in the ab plane": 1.4, "along c": 0.5}, "electron_density_of_states_mass_mₑ": 0.57, "effective_density_of_conduction_states_at_300_K_per_cm3": 1.1e+19, "conduction_bottom_at": "Γ", "distance_to_the_next_conduction_band_of_its_spin_eV": 0.38, "distance_to_the_conduction_bottom_of_the_other_spin_eV": 0.7, "hole_mass_mₑ": 1.2, "hole_masses_by_direction_mₑ": {"in the ab plane": 0.82, "along c": 15}, "hole_density_of_states_mass_mₑ": 0.95, "effective_density_of_valence_states_at_300_K_per_cm3": 2.3e+19, "valence_top_at": "M", "distance_to_the_next_valence_band_of_its_spin_eV": 0.0, "distance_to_the_valence_top_of_the_other_spin_eV": 0.51}, "structure": {"cell": {"a": 5.69, "c": 13.614}, "sites": [["Cs", "4i", 0.2623, 0.2623, 0], ["Cu", "4e", 0, 0.5, 0.25], ["Cr", "2b", 0, 0, 0.25], ["S", "8o", 0.2309, 0.2309, 0.3376]], "relaxed_in": "r²SCAN", "starting_structure": "a guess, made by putting other elements into another crystal's structure, and relaxing or resizing it with learned potentials"}, "ground_state": {"method": "r²SCAN", "program": "dft", "energy_above_hull_meV_per_atom": 0, "magnetic_order": "ferromagnetic", "kind_of_order_is_decided_in_this_method": false}, "notes_on_the_results": {"notes": ["The gap of these bands, 0.41 eV, is well under HSE06's, 1.34, but HSE06 can overstate the gaps of such compounds, so either may be the nearer.", "The real crystal may be a metal, without these band edges.", "The remaining notes are on the crystal's structure and ground state.", "The magnetic order is undecided, since the lowest states are too close to rank with confidence.", "The gap depends on the order: in r²SCAN and on the same k-points, another state, with opposed spins and no net moment, has a gap that is 0.15 eV wider.", "Without a U, the gap in r²SCAN of a compound with moments on an open d shell can be several times too narrow."]}, "run_times": {"this_property": ["r²SCAN single point with band energies, 6 runs (18 atoms, 100 k-points, spin-polarised): from 25 s (bands at 24 k-points) to 2.2 min (bands at 320 k-points) on 16 vCPUs (Intel Xeon), summing to 7.0 min.", "BoltzTraP2, band interpolation and Boltzmann transport (18 atoms, 10 bands, 381 irreducible k-points): 11 s on 4 vCPUs (Intel Xeon).", "Together these used 1.9 vCPU-hours."]}}